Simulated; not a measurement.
{"title": "Diffusion of Pd through V₂AlC, as an interstitial", "series": ["Guests in V₂AlC, between the sites", "Pd in conducting carbides, between the sites"], "method": "Plane-wave PAW DFT in our DFT code, in a neutral periodic cell of the ideal crystal, of fixed size, at 0 K, with no zero-point energy or spin–orbit coupling. The learned potential PET-OMat-S 1.0 proposed starting structures, and gives none of the values. r²SCAN relaxed them with quicker settings: a 2×2×2 k-mesh, a smearing of 0.2 eV, coarser grids, larger cores for a host's late metals, and plane waves that fade out around 390 eV. r²SCAN's energies are single points at those structures, on a 6×6×5 mesh (interpolated from a coarser one) with that cutoff at 390 eV and a search for lower electronic and magnetic states, and are extrapolated from a smearing of 0.1 eV to none. PBEsol, RPBE and optB86b-vdW gave single points on the coarse mesh, with spin only where r²SCAN has moments and with those structures stretched to each one's own lattice, and take r²SCAN's correction for the mesh.", "search": "The potential found 15 forms and tried 50 paths between them. r²SCAN then made 15 relaxations, screened the saddles that could matter by single points, and made 7 climbing-image elastic bands, from bent starts. No saddle's vibrations were calculated. The search lets the guest push out a host atom that stays near, but adds no other defect to the ideal crystal. This is diffusion through the perfect lattice, while in a real film grain boundaries are often much faster.", "definitions": "The migration barrier is the highest saddle of the lowest path found on which the guest can travel without end, over the defect's lowest form. The highest saddle over the guest's own element is the solution energy plus the barrier. The guest comes from face-centred cubic Pd. The host's formation energy takes its carbon from diamond. A relaxation volume is by how much the defect would swell the crystal at a fixed shape (which the bulk modulus also assumes), and directions are on the conventional cell's three axes.", "known_errors": "Interstitials' barriers in compounds haven't been checked against measurements. In tests, a final mesh 1.6 times as dense moved 9 barriers by 0.01 eV on average (0.4% of their size, and 0.03 eV at most), and 21 vacancies' formation energies by 0.03 eV on average (1.4% of their size, and 0.13 eV at most). Cells of twice the size moved 14 barriers by 0.09 eV on average (3.0% of their size, and 0.39 eV at most), and 12 vacancies' formation energies by 0.07 eV on average (2.3% of their size, and 0.29 eV at most). VASP in our DFT code's place moved 7 barriers by 0.01 eV on average (0.3% of their size, and 0.02 eV at most), and 4 vacancies' formation energies by 0.01 eV on average (0.3% of their size, and 0.02 eV at most). The search can miss a lower path or form. Of 53 routes that a test searched again, twice as hard and with other potentials, 4 ended with a saddle or a resting form over 0.1 eV lower, and 2 with one that much higher, by up to 23% of the barrier. ", "host": {"name": "V₂AlC", "structure": "layered MAX phase", "space_group": "P6_3/mmc (194)", "r²SCAN lattice constants, Å": [2.886, 2.886, 13.119], "r²SCAN bulk modulus, GPa": 185, "supercell": "128 sites, at least 11.54 Å from their images", "formation energy, eV per atom": {"r²SCAN": -0.62, "PBEsol": -0.58, "RPBE": -0.56, "optB86b-vdW": -0.57}}, "values": {"migration barrier, eV": {"r²SCAN": 0.47, "PBEsol": 0.44, "RPBE": 0.41, "optB86b-vdW": 0.41}, "solution energy, eV": {"r²SCAN": 2.06, "PBEsol": 2.02, "RPBE": 1.91, "optB86b-vdW": 1.94}, "highest saddle over the guest's own element, eV": {"r²SCAN": 2.53, "PBEsol": 2.46, "RPBE": 2.32, "optB86b-vdW": 2.36}, "directions": "That barrier is for travel within the (0 0 1) plane or any equivalent.", "migration barrier in all three dimensions (an upper bound), eV": {"r²SCAN": 9.29, "PBEsol": 9.25, "RPBE": 8.78, "optB86b-vdW": 9.06}, "agreement": "r²SCAN, PBEsol, RPBE and optB86b-vdW put the migration barrier from 0.41 to 0.47 eV, a spread of 13% of r²SCAN's value."}, "rates": {"about": "Each is log₁₀ of a rate in s⁻¹, as ν exp(−E/kT) with that functional's energy. ν is 1.6 THz, the frequency in a sine-shaped well of the limiting hop's r²SCAN height, length and mass. That leaves out the entropy and the number of equivalent hops, which can add two or more decades, and an error of 0.1 eV is 0.75 decades at 400 °C.", "one interstitial's passages over the highest saddle": {"100 °C": {"r²SCAN": 5.8, "PBEsol": 6.2, "RPBE": 6.7, "optB86b-vdW": 6.7}, "400 °C": {"r²SCAN": 8.7, "PBEsol": 8.9, "RPBE": 9.2, "optB86b-vdW": 9.1}, "800 °C": {"r²SCAN": 10.0, "PBEsol": 10.1, "RPBE": 10.3, "optB86b-vdW": 10.3}}}, "the lowest form, in r²SCAN": {"form": "The guest lies off the sites, 1.67 Å from the nearest.", "guest's nearest atoms' distances, Å": {"Al": [2.19, 2.19, 2.19], "V": [2.74, 2.74, 2.74, 2.74, 2.74, 2.74]}, "guest's moment, μB": 0.0, "relaxation volume, Å³": 18.0, "atoms around the guest (x y z from it, Å)": "Al -1.89 1.10 0.00; Al 0.01 -2.19 0.00; Al 1.90 1.10 0.00; V -1.45 -0.83 2.17; V 1.45 -0.84 2.17; V 0.00 1.67 -2.17; V 0.00 1.67 2.17; V 1.45 -0.84 -2.17; V -1.45 -0.83 -2.17; C 0.00 0.00 3.28; C 0.00 0.00 -3.28; Al -2.88 -1.67 0.00; Al 0.00 3.34 0.00; Al 2.89 -1.67 0.00"}, "the highest saddle, in r²SCAN": {"on a hop in which": "the guest moves 2.89 Å", "guest's nearest atoms' distances, Å": {"Al": [2.2, 2.32, 2.51, 2.62], "V": [2.48, 2.48]}, "guest's moment, μB": 0.0, "relaxation volume, Å³": 17.9, "atoms around the guest (x y z from it, Å)": "Al 0.38 -2.16 0.00; Al -1.21 1.99 0.00; V 0.38 0.99 -2.24; V 0.37 0.99 2.24; Al 1.80 1.74 0.00; Al -2.51 -0.77 0.00; V -1.09 -1.61 -2.17; V -1.09 -1.61 2.17; V 1.82 -1.59 -2.15; V 1.82 -1.59 2.15; Al 3.23 -0.72 0.00; V -2.51 0.93 -2.16; V -2.51 0.93 2.16; C -1.07 0.09 -3.28; C -1.07 0.09 3.28"}, "path": {"about": "Energies here are r²SCAN's with the quicker settings, over form A, which is the lowest with the final ones. These hops can be repeated without end, and each round advances the guest by 2.89 Å along [1 1 0] on average.", "forms": {"A": {"energy, eV": 0.0, "form": "The guest lies off the sites, 1.67 Å from the nearest."}}, "hops": [{"from": "A", "to": "A", "in which": "the guest moves 2.89 Å", "top, eV": 0.46}]}, "run_times": ["r²SCAN relaxation of the perfect supercell, in our DFT code (128 atoms): 65 s on 16 vCPUs (AMD EPYC).", "r²SCAN single points at the full cutoff, on the fine mesh with a search for lower electronic states, and on the coarse mesh, in our DFT code (128 atoms): 1,558 s on 16 vCPUs (AMD EPYC).", "single points in PBEsol, RPBE, optB86b-vdW, in our DFT code (128 atoms): 207 s on 8 vCPUs (AMD EPYC).", "relaxations of a reference crystal or molecule in each functional, in our DFT code, 10 runs (1 to 8 atoms): 4 to 51 s each on 8 vCPUs (AMD EPYC, Intel Xeon).", "a search for forms and paths with the learned potential PET-OMat-S 1.0, which only proposes structures (129 atoms): 928 s on 8 vCPUs (Intel Xeon).", "a stretch of the search for the lowest path, which is many r²SCAN relaxations and elastic bands, in our DFT code (129 atoms): 370 s on one H100.", "r²SCAN single points at the full cutoff, on the fine mesh with a search for lower electronic states, and on the coarse mesh, in our DFT code, 3 runs (129 atoms): 50 to 87 s each on one H100.", "single points in PBEsol, RPBE, optB86b-vdW, in our DFT code (129 atoms): 34 s on one H100."]}